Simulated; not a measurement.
{"material": "P-3m1 CaCd₂Sb₂(10-11) on F-43m AlSb(110)", "family": "junctions of semiconductors and insulators", "design": {"substrate": "AlSb", "film": "CaCd2Sb2", "fit": 1}, "method": "One abrupt interface between two stoichiometric slabs in vacuum, at 0 K, with the film strained to the substrate. Indices are on the axes of each space group's standard setting. Each crystal was relaxed beforehand in r²SCAN+rVV10 in VASP. The learned potential PET-MAD ranked its faces and endings, and with D3 chose the arrangement, and but for magnetic metals and some other magnets set the film's thinning and inner displacements and each slab's far face, which DFT holds as they are. r²SCAN+rVV10 in our DFT code (PAW, 480 eV, dipole correction) relaxed up to 6 Å on each side of the interface, and the same atoms of each slab alone, for up to three pairs of endings. The values are those of the pair with the highest work of separation less the cost of its two cuts, which is the potential's less what the bare slabs gain in DFT. Band edges are those of the unstrained bulk crystals in HSE06, plus any spin–orbit shift from r²SCAN in VASP, lined up by the atoms' potentials in each slab's middle, and followed to the interface along any field there.", "check_against_measurements": {"summary": "The valence offsets were compared with published measurements on 103 pairs, whatever face was measured, and the conduction offsets on 40, many of them derived from measured gaps. They were 0.91 and 0.93 eV off (root mean square). Half of the valence offsets were within 0.38 eV, but 19 missed by over 1 eV, and the worst by 3.9 eV. Sorted afterwards, those with a face that is said to be made neutral by a partly filled plane, or with a warning of a field, did no better than predicting no change, and those with a gap of over 6 eV were about 1.2 eV off. The work and the dipole are unchecked. About a fifth of the library was added after this comparison: most of its magnets, ordered alloys and semimetals, every crystal of over 24 atoms, and those with Pr, Nd or a noble gas.", "properties": {"valence offset": {"bar": "missed, with a mean error in a change of 0.92 eV, against a bar of 0.35 and 1.76 for predicting no change", "least_change_taken_as_resolved": "0.95 eV"}, "conduction offset": {"bar": "missed, with a mean error in a change of 0.70 eV, against a bar of 0.35 and 1.42 for predicting no change", "least_change_taken_as_resolved": "0.95 eV"}}}, "known_limit": "Our DFT code often warns that a k-mesh, which is shifted off Γ, lacks the crystal's symmetry. For 107 bulk crystals with that warning, the HSE06 gaps were within 0.1 eV of VASP's. Its effect on the slabs is untested.", "warnings": ["Nothing tests how far the two crystals would react in time, or whether this interface could be grown. Other faces, endings or oxygen contents can give very different values."], "substrate": {"formula": "AlSb", "space_group": "F-43m", "lattice_lengths_A": [6.165, 6.165, 6.165], "face": "(110)", "cells_in_the_ending": 1, "outer_planes_before_relaxing": "AlSb, AlSb at 2.2 Å", "on_the_relaxed_bare_face": "each element's outermost atom lies at a depth of 0.0 Å for Sb and 0.8 Å for Al", "hse06_gap_eV": 1.55, "r2scan_rvv10_gap_without_spin_orbit_coupling_eV": 1.45, "spin_orbit_coupling_included": true, "bare_ionisation_energy_eV": 5.07, "bare_electron_affinity_eV": 3.51}, "film": {"formula": "CaCd2Sb2", "space_group": "P-3m1", "lattice_lengths_A": [4.666, 4.666, 7.579], "face": "(10-11)", "cells_in_the_ending": 1, "outer_planes_before_relaxing": "Cd, Sb at 0.7 Å, Ca at 1.1 Å, Sb at 1.4 Å", "on_the_relaxed_bare_face": "each element's outermost atom lies at a depth of 0.0 Å for Cd, 0.0 Å for Sb and 0.6 Å for Ca", "note": "The lattice lengths are the unstrained crystal's, and the bare levels the strained film's.", "hse06_gap_eV": 0.58, "r2scan_rvv10_gap_without_spin_orbit_coupling_eV": 0.54, "spin_orbit_coupling_included": true, "bare_ionisation_energy_eV": 3.83, "bare_electron_affinity_eV": 3.25}, "fit": "4 cells of CaCd₂Sb₂(10-11) on 6 of AlSb(110), with [11-2-3] along [1-10], in 161.3 Å² and 272 atoms; the film is strained by +3.0% and −2.3% in the plane and +0.1% along its normal", "values": {"valence_offset_eV": 0.38, "conduction_offset_eV": -0.59, "work_of_separation_J_per_m2": 0.43, "shortest_distance_across_A": 2.58, "interface_dipole_eV": -0.85, "alignment": "straddling (type I), with the lower conduction edge in CaCd₂Sb₂ and the higher valence edge in CaCd₂Sb₂"}, "standard_errors": {}, "definitions": {"valence_offset_eV": "The film's valence edge less the substrate's.", "conduction_offset_eV": "The film's conduction edge less the substrate's.", "work_of_separation_J_per_m2": "The energy to part the interface into two relaxed slabs, with the film still strained.", "shortest_distance_across_A": "The shortest distance between an atom of the substrate and one of the film.", "interface_dipole_eV": "How far joining raises the film's levels against the substrate's, from where a common vacuum level puts them."}, "search": ["the learned potential PET-MAD, with D3's dispersion, relaxed 32 placings, and has a work of separation of 0.51 J/m² for this one", "AlSb ends, before relaxing and in one cell of its face, in AlSb, AlSb at 2.2 Å", "CaCd₂Sb₂ ends, before relaxing and in one cell of its face, in Cd, Sb at 0.7 Å, Ca at 1.1 Å, Sb at 1.4 Å"], "other_endings": [], "bonding": "shortest distance across 2.58 Å (Cd–Al, the film's atom first); contacts within 1.17 times their covalent radii and 0.7 Å of both atoms' shortest: Cd–Al 0.6 per nm² at 2.58 Å, Cd–Sb 1.2 per nm² at 2.74–2.82 Å, Sb–Al 2.5 per nm² at 2.80–3.01 Å, Sb–Sb 0.6 per nm² at 2.90 Å, Ca–Sb 1.9 per nm² at 3.12–3.43 Å", "structure": {"cell_A": [[-8.719, 0.0, 0.0], [-4.359, -18.496, 0.0], [0.0, 0.0, 60.48]], "symbols": "Al Sb Al Sb Al Sb Al Sb Al Sb Al Sb Al Sb Al Sb Al Sb Al Sb Al Sb Al Sb Al Sb Al Sb Al Sb Al Sb Al Sb Al Sb Al Sb Al Sb Al Sb Al Sb Al Sb Al Sb Al Sb Al Sb Al Sb Al Sb Al Sb Al Sb Al Sb Al Sb Al Sb Al Sb Al Sb Al Sb Al Sb Al Sb Al Sb Al Sb Al Sb Al Sb Al Sb Al Sb Al Sb Al Sb Al Sb Al Sb Al Sb Al Sb Al Sb Al Sb Al Sb Al Sb Al Sb Al Sb Al Sb Al Sb Al Sb Al Sb Al Sb Al Sb Al Sb Al Sb Al Sb Al Sb Cd Sb Ca Sb Cd Cd Sb Ca Sb Cd Cd Sb Ca Sb Cd Cd Sb Ca Sb Cd Cd Sb Ca Sb Cd Cd Sb Ca Sb Cd Cd Sb Ca Sb Cd Cd Sb Ca Sb Cd Cd Sb Ca Sb Cd Cd Sb Ca Sb Cd Cd Sb Ca Sb Cd Cd Sb Ca Sb Cd Cd Sb Ca Sb Cd Cd Sb Ca Sb Cd Cd Sb Ca Sb Cd Cd Sb Ca Sb Cd Cd Sb Ca Sb Cd Cd Sb Ca Sb Cd Cd Sb Ca Sb Cd Cd Sb Ca Sb Cd Cd Sb Ca Sb Cd Cd Sb Ca Sb Cd Cd Sb Ca Sb Cd Cd Sb Ca Sb Cd Cd Sb Ca Sb Cd Cd Sb Ca Sb Cd Cd Sb Ca Sb Cd Cd Sb Ca Sb Cd", "substrate_atoms": 132, "positions_from_the_learned_potential_A": [[-8.73, -11.84, 7.55], [-6.54, -10.6, 6.74], [-6.54, -9.27, 9.06], [-8.72, -7.72, 9.2], [-8.72, -12.31, 11.36], [-6.54, -10.76, 11.32], [-6.54, -9.25, 13.52], [-8.72, -7.71, 13.52], [-8.72, -12.33, 15.7], [-6.54, -10.79, 15.7], [-6.54, -9.25, 17.88], [-8.72, -7.71, 17.88], [-8.72, -12.33, 20.06], [-6.54, -10.79, 20.06], [-6.54, -9.25, 22.24], [-8.72, -7.71, 22.24], [-8.75, -12.34, 24.41], [-6.54, -10.83, 24.39], [-6.43, -9.28, 26.53], [-8.6, -7.74, 26.6], [-8.43, -12.29, 28.58], [-6.34, -10.6, 28.86], [-8.73, -5.68, 7.55], [-6.54, -4.43, 6.74], [-6.54, -3.11, 9.06], [-8.72, -1.56, 9.2], [-8.72, -6.14, 11.36], [-6.54, -4.59, 11.32], [-6.54, -3.08, 13.52], [-8.72, -1.54, 13.52], [-8.72, -6.17, 15.7], [-6.54, -4.62, 15.7], [-6.54, -3.08, 17.88], [-8.72, -1.54, 17.88], [-8.72, -6.17, 20.06], [-6.54, -4.62, 20.06], [-6.54, -3.08, 22.24], [-8.72, -1.54, 22.24], [-8.69, -6.17, 24.43], [-6.51, -4.65, 24.38], [-6.57, -3.07, 26.5], [-8.76, -1.58, 26.5], [-8.63, -6.04, 28.65], [-6.59, -4.35, 28.77], [-4.37, -11.84, 7.55], [-10.9, -10.6, 6.74], [-10.9, -9.27, 9.06], [-4.36, -7.72, 9.2], [-4.36, -12.31, 11.36], [-10.9, -10.76, 11.32], [-2.18, -9.25, 13.52], [-4.36, -7.71, 13.52], [-4.36, -12.33, 15.7], [-10.9, -10.79, 15.7], [-10.9, -9.25, 17.88], [-4.36, -7.71, 17.88], [-4.36, -12.33, 20.06], [-10.9, -10.79, 20.06], [-2.18, -9.25, 22.24], [-4.36, -7.71, 22.24], [-4.36, -12.36, 24.41], [-10.92, -10.78, 24.42], [-10.84, -9.15, 26.54], [-4.34, -7.67, 26.76], [-4.17, -11.86, 28.19], [-10.58, -10.73, 28.64], [-4.37, -5.68, 7.55], [-2.18, -4.43, 6.74], [-2.18, -3.11, 9.06], [-4.36, -1.56, 9.2], [-4.36, -6.14, 11.36], [-2.18, -4.59, 11.32], [-2.18, -3.08, 13.52], [-4.36, -1.54, 13.52], [-4.36, -6.17, 15.7], [-2.18, -4.62, 15.7], [-2.18, -3.08, 17.88], [-4.36, -1.54, 17.88], [-4.36, -6.17, 20.06], [-2.18, -4.62, 20.06], [-2.18, -3.08, 22.24], [-4.36, -1.54, 22.24], [-4.35, -6.22, 24.48], [-2.19, -4.66, 24.35], [-2.26, -3.0, 26.4], [-4.43, -1.49, 26.66], [-4.43, -5.85, 28.84], [-2.15, -4.68, 28.37], [-8.73, -18.01, 7.55], [-6.54, -16.76, 6.74], [-6.54, -15.44, 9.06], [-8.72, -13.89, 9.2], [-8.72, -18.48, 11.36], [-6.54, -16.92, 11.32], [-6.54, -15.41, 13.52], [-8.72, -13.87, 13.52], [-8.72, -18.5, 15.7], [-6.54, -16.95, 15.7], [-6.54, -15.41, 17.88], [-8.72, -13.87, 17.88], [-4.36, 0.0, 20.06], [-6.54, -16.95, 20.06], [-6.54, -15.41, 22.24], [-8.72, -13.87, 22.24], [-8.73, -18.49, 24.44], [-6.53, -16.96, 24.42], [-6.59, -15.45, 26.61], [-8.75, -13.96, 26.54], [-4.72, -0.05, 28.93], [-6.72, -17.14, 28.74], [-4.37, -18.01, 7.55], [-10.9, -16.76, 6.74], [-10.9, -15.44, 9.06], [-4.36, -13.89, 9.2], [-4.36, -18.48, 11.36], [-10.9, -16.92, 11.32], [-10.9, -15.41, 13.52], [-4.36, -13.87, 13.52], [-4.36, -18.5, 15.7], [-10.9, -16.95, 15.7], [-10.9, -15.41, 17.88], [-4.36, -13.87, 17.88], [-8.72, 0.0, 20.06], [-10.9, -16.95, 20.06], [-10.9, -15.41, 22.24], [-4.36, -13.87, 22.24], [-13.06, -18.46, 24.38], [-10.89, -16.93, 24.43], [-10.95, -15.52, 26.68], [-4.37, -13.94, 26.61], [-0.12, -0.19, 28.73], [-11.16, -16.94, 28.93], [-8.96, -4.41, 53.74], [-9.88, -7.08, 53.63], [-3.75, -5.34, 53.04], [-5.3, -8.22, 53.0], [-7.14, -6.25, 52.02], [-10.19, -7.2, 50.78], [-3.43, -5.25, 49.93], [-5.04, -8.15, 49.65], [-7.72, -6.4, 49.27], [-9.68, -4.42, 48.55], [-3.87, -5.38, 47.11], [-4.73, -8.03, 46.39], [-7.4, -6.31, 46.04], [-1.36, -4.6, 45.7], [-2.23, -7.25, 44.98], [-5.13, -8.2, 43.54], [-7.09, -6.23, 42.82], [-9.76, -4.51, 42.47], [-2.62, -7.42, 42.13], [-4.58, -5.45, 41.41], [-7.48, -6.4, 39.97], [-9.44, -4.43, 39.25], [-2.3, -7.33, 38.9], [-4.98, -5.62, 38.56], [-5.85, -8.27, 37.84], [-1.12, -4.6, 36.4], [-1.94, -7.23, 35.66], [-4.65, -5.6, 35.32], [-7.28, -3.78, 34.95], [-8.18, -6.47, 34.23], [-2.59, -7.52, 32.91], [-4.4, -5.69, 31.78], [-7.06, -3.93, 31.8], [-8.79, -6.74, 31.34], [-1.84, -4.32, 31.07], [-7.87, -9.03, 53.74], [-8.79, -11.71, 53.63], [-2.66, -9.96, 53.04], [-4.21, -12.85, 53.0], [-6.05, -10.87, 52.02], [-9.1, -11.82, 50.78], [-2.34, -9.87, 49.93], [-3.95, -12.77, 49.65], [-6.63, -11.02, 49.27], [-8.59, -9.05, 48.55], [-2.78, -10.0, 47.11], [-3.64, -12.65, 46.39], [-6.31, -10.93, 46.04], [-8.99, -9.22, 45.7], [-9.86, -11.87, 44.98], [-4.04, -12.82, 43.54], [-6.0, -10.85, 42.82], [-8.67, -9.13, 42.47], [-10.25, -12.04, 42.13], [-3.49, -10.07, 41.41], [-6.39, -11.02, 39.97], [-8.35, -9.05, 39.25], [-9.93, -11.96, 38.9], [-3.89, -10.24, 38.56], [-4.76, -12.9, 37.84], [-8.75, -9.22, 36.4], [-9.66, -11.89, 35.86], [-3.59, -10.13, 35.43], [-6.25, -8.39, 35.01], [-7.13, -11.08, 34.53], [-10.33, -12.06, 33.13], [-3.55, -10.13, 32.32], [-6.2, -8.67, 31.7], [-7.84, -11.37, 31.86], [-9.79, -9.46, 31.03], [-6.78, -13.66, 53.74], [-7.7, -16.33, 53.63], [-10.29, -14.58, 53.04], [-11.84, -17.47, 53.0], [-4.96, -15.5, 52.02], [-8.01, -16.45, 50.78], [-9.97, -14.49, 49.93], [-11.58, -17.39, 49.65], [-5.54, -15.64, 49.27], [-7.5, -13.67, 48.55], [-10.4, -14.62, 47.11], [-11.27, -17.27, 46.39], [-5.22, -15.56, 46.04], [-7.9, -13.84, 45.7], [-8.77, -16.5, 44.98], [-11.67, -17.45, 43.54], [-4.91, -15.47, 42.82], [-7.58, -13.76, 42.47], [-9.16, -16.67, 42.13], [-11.12, -14.7, 41.41], [-5.3, -15.65, 39.97], [-7.26, -13.67, 39.25], [-8.84, -16.58, 38.9], [-11.52, -14.87, 38.56], [-12.38, -17.52, 37.84], [-7.66, -13.85, 36.4], [-8.51, -16.53, 35.58], [-11.17, -14.76, 35.34], [-5.16, -13.08, 35.02], [-5.98, -15.74, 34.37], [-9.11, -16.54, 32.75], [-11.08, -14.56, 32.1], [-5.04, -12.84, 31.86], [-6.56, -15.74, 31.31], [-8.79, -13.94, 30.6], [-5.69, -18.28, 53.74], [-2.25, -2.46, 53.63], [-4.84, -0.71, 53.04], [-6.39, -3.6, 53.0], [-8.23, -1.63, 52.02], [-2.56, -2.57, 50.78], [-4.52, -0.62, 49.93], [-6.13, -3.52, 49.65], [-8.81, -1.77, 49.27], [-6.41, -18.3, 48.55], [-4.96, -0.75, 47.11], [-5.82, -3.4, 46.39], [-8.49, -1.69, 46.04], [-6.81, -18.47, 45.7], [-3.32, -2.62, 44.98], [-6.22, -3.58, 43.54], [-8.18, -1.6, 42.82], [-6.49, -18.38, 42.47], [-3.71, -2.8, 42.13], [-5.67, -0.82, 41.41], [-8.57, -1.78, 39.97], [-6.17, -18.3, 39.25], [-3.39, -2.71, 38.9], [-6.07, -1.0, 38.56], [-6.94, -3.65, 37.84], [-6.57, -18.47, 36.4], [-2.96, -2.62, 35.46], [-5.69, -0.9, 35.35], [-12.72, -17.67, 35.0], [-0.45, -1.79, 34.11], [-3.98, -3.0, 32.85], [-5.36, -0.83, 31.57], [-12.42, -17.3, 31.84], [-0.5, -1.74, 31.11], [-2.66, -0.12, 31.68]], "relaxed_positions_A": [[-8.73, -11.84, 7.55], [-6.54, -10.6, 6.74], [-6.54, -9.27, 9.06], [-8.72, -7.72, 9.2], [-8.72, -12.31, 11.36], [-6.54, -10.76, 11.32], [-6.54, -9.25, 13.52], [-8.72, -7.71, 13.52], [-8.72, -12.33, 15.7], [-6.54, -10.79, 15.7], [-6.54, -9.25, 17.88], [-8.72, -7.71, 17.88], [-8.72, -12.33, 20.06], [-6.54, -10.79, 20.06], [-6.54, -9.25, 22.24], [-8.72, -7.71, 22.24], [-8.75, -12.33, 24.38], [-6.54, -10.83, 24.38], [-6.39, -9.34, 26.56], [-8.57, -7.78, 26.6], [-8.45, -12.4, 28.6], [-6.39, -10.62, 28.91], [-8.73, -5.68, 7.55], [-6.54, -4.43, 6.74], [-6.54, -3.11, 9.06], [-8.72, -1.56, 9.2], [-8.72, -6.14, 11.36], [-6.54, -4.59, 11.32], [-6.54, -3.08, 13.52], [-8.72, -1.54, 13.52], [-8.72, -6.17, 15.7], [-6.54, -4.62, 15.7], [-6.54, -3.08, 17.88], [-8.72, -1.54, 17.88], [-8.72, -6.17, 20.06], [-6.54, -4.62, 20.06], [-6.54, -3.08, 22.24], [-8.72, -1.54, 22.24], [-8.69, -6.18, 24.45], [-6.52, -4.64, 24.39], [-6.57, -3.08, 26.52], [-8.77, -1.58, 26.53], [-8.63, -6.08, 28.66], [-6.6, -4.37, 28.79], [-4.37, -11.84, 7.55], [-10.9, -10.6, 6.74], [-10.9, -9.27, 9.06], [-4.36, -7.72, 9.2], [-4.36, -12.31, 11.36], [-10.9, -10.76, 11.32], [-2.18, -9.25, 13.52], [-4.36, -7.71, 13.52], [-4.36, -12.33, 15.7], [-10.9, -10.79, 15.7], [-10.9, -9.25, 17.88], [-4.36, -7.71, 17.88], [-4.36, -12.33, 20.06], [-10.9, -10.79, 20.06], [-2.18, -9.25, 22.24], [-4.36, -7.71, 22.24], [-4.36, -12.35, 24.41], [-10.92, -10.77, 24.41], [-10.83, -9.18, 26.56], [-4.33, -7.67, 26.74], [-4.19, -11.82, 28.22], [-10.56, -10.76, 28.65], [-4.37, -5.68, 7.55], [-2.18, -4.43, 6.74], [-2.18, -3.11, 9.06], [-4.36, -1.56, 9.2], [-4.36, -6.14, 11.36], [-2.18, -4.59, 11.32], [-2.18, -3.08, 13.52], [-4.36, -1.54, 13.52], [-4.36, -6.17, 15.7], [-2.18, -4.62, 15.7], [-2.18, -3.08, 17.88], [-4.36, -1.54, 17.88], [-4.36, -6.17, 20.06], [-2.18, -4.62, 20.06], [-2.18, -3.08, 22.24], [-4.36, -1.54, 22.24], [-4.35, -6.2, 24.47], [-2.19, -4.66, 24.36], [-2.25, -3.04, 26.45], [-4.42, -1.5, 26.68], [-4.44, -5.88, 28.84], [-2.14, -4.69, 28.45], [-8.73, -18.01, 7.55], [-6.54, -16.76, 6.74], [-6.54, -15.44, 9.06], [-8.72, -13.89, 9.2], [-8.72, -18.48, 11.36], [-6.54, -16.92, 11.32], [-6.54, -15.41, 13.52], [-8.72, -13.87, 13.52], [-8.72, -18.5, 15.7], [-6.54, -16.95, 15.7], [-6.54, -15.41, 17.88], [-8.72, -13.87, 17.88], [-4.36, 0.0, 20.06], [-6.54, -16.95, 20.06], [-6.54, -15.41, 22.24], [-8.72, -13.87, 22.24], [-8.74, -18.49, 24.45], [-6.54, -16.97, 24.42], [-6.6, -15.43, 26.6], [-8.77, -13.94, 26.48], [-4.73, -0.05, 28.96], [-6.73, -17.14, 28.76], [-4.37, -18.01, 7.55], [-10.9, -16.76, 6.74], [-10.9, -15.44, 9.06], [-4.36, -13.89, 9.2], [-4.36, -18.48, 11.36], [-10.9, -16.92, 11.32], [-10.9, -15.41, 13.52], [-4.36, -13.87, 13.52], [-4.36, -18.5, 15.7], [-10.9, -16.95, 15.7], [-10.9, -15.41, 17.88], [-4.36, -13.87, 17.88], [-8.72, 0.0, 20.06], [-10.9, -16.95, 20.06], [-10.9, -15.41, 22.24], [-4.36, -13.87, 22.24], [-13.07, -18.48, 24.4], [-10.91, -16.95, 24.43], [-10.95, -15.5, 26.67], [-4.38, -13.91, 26.62], [-0.12, -0.17, 28.76], [-11.16, -16.91, 28.95], [-8.98, -4.38, 53.8], [-9.89, -7.06, 53.69], [-3.76, -5.31, 53.1], [-5.32, -8.2, 53.05], [-7.15, -6.22, 52.08], [-10.21, -7.17, 50.84], [-3.45, -5.22, 49.99], [-5.06, -8.12, 49.71], [-7.74, -6.37, 49.32], [-9.7, -4.4, 48.6], [-3.88, -5.35, 47.17], [-4.75, -8.0, 46.45], [-7.42, -6.28, 46.1], [-1.37, -4.57, 45.76], [-2.24, -7.22, 45.04], [-5.14, -8.17, 43.6], [-7.1, -6.2, 42.88], [-9.77, -4.48, 42.53], [-2.64, -7.39, 42.19], [-4.6, -5.42, 41.47], [-7.5, -6.37, 40.03], [-9.46, -4.4, 39.31], [-2.32, -7.31, 38.96], [-4.99, -5.59, 38.62], [-5.86, -8.25, 37.9], [-1.13, -4.57, 36.46], [-1.97, -7.21, 35.71], [-4.67, -5.56, 35.32], [-7.31, -3.75, 35.01], [-8.23, -6.45, 34.3], [-2.51, -7.51, 32.89], [-4.37, -5.66, 31.84], [-7.02, -3.88, 31.84], [-8.72, -6.73, 31.38], [-1.78, -4.34, 31.14], [-7.89, -9.01, 53.8], [-8.8, -11.68, 53.69], [-2.67, -9.93, 53.1], [-4.23, -12.82, 53.05], [-6.06, -10.85, 52.08], [-9.12, -11.8, 50.84], [-2.36, -9.84, 49.99], [-3.97, -12.74, 49.71], [-6.65, -10.99, 49.32], [-8.61, -9.02, 48.6], [-2.79, -9.97, 47.17], [-3.66, -12.62, 46.45], [-6.33, -10.91, 46.1], [-9.0, -9.19, 45.76], [-9.87, -11.85, 45.04], [-4.05, -12.8, 43.6], [-6.01, -10.82, 42.88], [-8.68, -9.11, 42.53], [-10.27, -12.02, 42.19], [-3.51, -10.05, 41.47], [-6.41, -11.0, 40.03], [-8.37, -9.02, 39.31], [-9.95, -11.93, 38.96], [-3.9, -10.22, 38.62], [-4.77, -12.87, 37.9], [-8.76, -9.2, 36.46], [-9.72, -11.88, 35.96], [-3.61, -10.1, 35.48], [-6.26, -8.33, 35.09], [-7.2, -11.03, 34.63], [-10.29, -12.03, 33.18], [-3.53, -10.1, 32.42], [-6.19, -8.71, 31.75], [-7.82, -11.33, 31.98], [-9.8, -9.49, 31.05], [-6.8, -13.63, 53.8], [-7.72, -16.3, 53.69], [-10.3, -14.56, 53.1], [-11.86, -17.44, 53.05], [-4.97, -15.47, 52.08], [-8.03, -16.42, 50.84], [-9.99, -14.47, 49.99], [-11.6, -17.37, 49.71], [-5.56, -15.62, 49.32], [-7.52, -13.65, 48.6], [-10.42, -14.6, 47.17], [-11.29, -17.25, 46.45], [-5.24, -15.53, 46.1], [-7.91, -13.82, 45.76], [-8.78, -16.47, 45.04], [-11.68, -17.42, 43.6], [-4.92, -15.45, 42.88], [-7.59, -13.73, 42.53], [-9.18, -16.64, 42.19], [-11.14, -14.67, 41.47], [-5.32, -15.62, 40.03], [-7.28, -13.65, 39.31], [-8.86, -16.55, 38.96], [-11.53, -14.84, 38.62], [-12.4, -17.49, 37.9], [-7.67, -13.82, 36.46], [-8.54, -16.53, 35.61], [-11.2, -14.71, 35.4], [-5.19, -13.04, 35.07], [-6.02, -15.71, 34.47], [-9.05, -16.42, 32.72], [-11.13, -14.54, 32.23], [-5.04, -12.76, 31.84], [-6.51, -15.72, 31.29], [-8.84, -13.92, 30.65], [-5.71, -18.26, 53.8], [-2.27, -2.43, 53.69], [-4.85, -0.69, 53.1], [-6.41, -3.57, 53.05], [-8.24, -1.6, 52.08], [-2.58, -2.55, 50.84], [-4.54, -0.6, 49.99], [-6.15, -3.5, 49.71], [-8.83, -1.75, 49.32], [-6.43, -18.27, 48.6], [-4.97, -0.73, 47.17], [-5.84, -3.38, 46.45], [-8.51, -1.66, 46.1], [-6.82, -18.44, 45.76], [-3.33, -2.6, 45.04], [-6.23, -3.55, 43.6], [-8.19, -1.58, 42.88], [-6.5, -18.35, 42.53], [-3.73, -2.77, 42.19], [-5.69, -0.8, 41.47], [-8.59, -1.75, 40.03], [-6.19, -18.27, 39.31], [-3.41, -2.68, 38.96], [-6.08, -0.97, 38.62], [-6.95, -3.62, 37.9], [-6.58, -18.44, 36.46], [-2.98, -2.61, 35.5], [-5.71, -0.89, 35.36], [-12.73, -17.63, 35.06], [-0.47, -1.74, 34.18], [-3.81, -2.93, 32.78], [-5.34, -0.81, 31.62], [-12.39, -17.29, 31.89], [-0.52, -1.72, 31.19], [-2.64, -0.04, 31.86]], "largest_force_eV_per_A": 0.027}, "run_times": ["structure search with the learned potential PET-MAD and D3 (272 atoms): 355 s on 16 vCPUs (AMD EPYC).", "r²SCAN+rVV10 potentials and edges of a bulk crystal in our DFT code, 2 runs (2 to 5 atoms): 4 to 8 s each on 16 vCPUs (AMD EPYC).", "HSE06 band edges of a bulk crystal in our DFT code, 2 runs (2 to 5 atoms): 7 to 15 s each on 16 vCPUs (AMD EPYC).", "r²SCAN+rVV10 relaxation of a slab in our DFT code (272 atoms): 2,548 s on 60 vCPUs (Intel Xeon).", "r²SCAN+rVV10 single point of a slab in our DFT code (272 atoms): 637 s on 60 vCPUs (Intel Xeon).", "r²SCAN+rVV10 relaxation of a slab in our DFT code, 2 runs (132 to 140 atoms): 111 to 442 s each on 16 vCPUs (Intel Xeon).", "r²SCAN+rVV10 single point of a slab in our DFT code, 2 runs (132 to 140 atoms): 146 to 579 s each on 16 vCPUs (Intel Xeon).", "r²SCAN+rVV10 relaxation of a slab in our DFT code, with no result as it stopped with an error, 2 runs: 387 to 483 s each on 16 vCPUs (Intel Xeon)."]}